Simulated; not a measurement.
{"property": "nucleation of a metal on a surface: a small cluster, flat against heaped", "metal": "Ru", "atoms": 3, "substrate": "bare tetragonal W₂N(001), of the β-Mo₂N type", "series": ["Ru clusters on bare tetragonal W₂N(001), of the β-Mo₂N type, by the number of atoms", "Clusters of 3 atoms on bare tetragonal W₂N(001), of the β-Mo₂N type, by the metal", "Clusters of 3 Ru atoms, by the substrate"], "slab": "The slab was cut from the bulk crystal, with 4 atomic layers. The lowest 2 are held at the bulk's places. Its cell has 96 atoms. This ordered crystal is a model of the cubic phase, whose N atoms are disordered. So a structure in which the slab's atoms have moved far can count some of that gain as binding.", "method": "Plane-wave PAW DFT, with a dipole correction, a 3×3 k-mesh and 0.15 eV of Gaussian smearing, from which the energies are extrapolated to none. PBEsol (cutoff 510 eV) chose the structures. r²SCAN+rVV10 (510 eV) and RPBE (510 eV) relaxed those again wherever they give a value, with no wider search. All are on r²SCAN+rVV10's lattice. In the DFT code each final energy had a search for lower electronic states with collinear spins, which doesn't try every magnetic order. There is no spin–orbit, zero-point or thermal term, and no vibrations were calculated. The free atom is in each method's lowest state, which needn't be the real atom's.", "search": "The learned potentials PET-MAD-S v1.6.0 and PET-OMat-S v1.0.0 (with D3) and a third one relaxed 370 random, grown and altered starts, and any that split or came within 4.3 Å of its periodic image was dropped. PBEsol at 450 eV on a 2×2 k-mesh shifted off Γ began to relax 16 of their low structures, and went on with 8, of which 2 had the full settings. A potential also chose some of the relaxations' steps, but every structure here ends on DFT's own forces (at most 0.06 eV/Å, or 0.08 in the other relaxed methods).", "definitions": "A cluster is heaped if an atom sits on top of others, or stands over 1.2 Å above one and clearly further from the slab, so an upright one counts. Any other is called flat, and can be tilted, puckered or even three-dimensional. Either may be a saddle. One under which a bond of the slab has parted counts apart, as reacted. Reactions, alloying and defects weren't searched for. But for their difference, the energies are of the lower of flat and heaped, and a positive binding is a gain.", "known_errors": "This method missed our own marks against measurements. In r²SCAN+rVV10, dimers' binding on metals had a median error of 47% (0.09 eV; always guessing the measured median gives 34%), too strong in 6 of 14, with the right sign in 10 of 11 changes over 0.1 eV. Lone atoms' binding, nearly all on metals, had a median error of 26% (0.53 eV; always guessing the measured median gives 15%), too strong in 21 of 26, with the right sign in 48 of 62 changes over 0.1 eV. Whether the flat cluster of six is the lower gave the observed wetting in 50 of 59 pairs, and wrongly said 'wets' in 9 and 'does not wet' in 0, while guessing that metals alone are wetted gets 50. No nitride, silica or passivated face was among these. A search of twice the effort from another seed, on 25 random pairs of this sort, ended over 0.1 eV lower for 8 of 129 structures and as much higher for 1 (by at most 1.2 eV, or 11% of that one's binding against free atoms). It found 6 forms that the first hadn't, and missed 3. With a denser mesh (and a metal one layer thicker) or a wider sheet, the binding per atom of 12 clusters of four against free atoms moved by at most 0.09 eV (2%). Heaped less flat moved by at most 0.11 eV (10% of its mean size), but for one case whose new search missed the lowest heap, by 2.0 eV.", "doubts": ["Some of these results are doubtful; see the notes after them."], "energies_eV": {"binding per atom, against lone adatoms": {"PBEsol": 0.1, "r²SCAN+rVV10": 0.08, "RPBE": -0.12}, "binding of the last atom, against a lone adatom": {"PBEsol": 0.59, "r²SCAN+rVV10": 0.46, "RPBE": 0.26}, "energy per atom over the bulk metal": {"PBEsol": 1.05, "r²SCAN+rVV10": 0.96, "RPBE": 0.98}, "binding per atom, against free atoms": {"PBEsol": 6.72, "r²SCAN+rVV10": 5.71, "RPBE": 5.0}}, "agreement_on_the_sign": {"binding per atom, against lone adatoms": "the methods disagree"}, "forms_not_found": {"heaped": "Of the heaped structures that PBEsol followed, 3 became flat."}, "reacted_over_the_lowest_intact_in_PBEsol_eV": -2.76, "structures_in_PBEsol": {"surface_cell_ang": [[12.1, 0.0], [0.0, 12.1]], "flat": {"shape": "planar", "raised_atoms": 0, "distances_between_neighbours_ang": [2.61, 2.63], "each_atom's_nearest_in_the_slab_ang": ["W 2.49, W 2.53, W 2.58, W 2.58", "N 1.94", "W 2.49, W 2.52, W 2.68, W 2.72"], "heights_over_the_clean_slab's_highest_atom_but_H_ang": [0.94, 1.45, 1.39], "largest_move_of_a_slab_atom_but_H_ang": 0.52, "bader_charge_e": -1.24, "atoms'_Hirshfeld_moments_muB": [0.0, 0.0, 0.0], "moment_of_the_cell_muB": 0.0, "work_function_eV": 4.18, "binding_within_the_cluster_lifted_off_and_frozen_eV": 5.68, "binding_of_that_frozen_cluster_to_the_slab_eV": 14.47, "distance_to_its_periodic_image_ang": 9.5, "atoms_from_its_middle_ang": ["Ru 1.18 -1.77 -0.32", "Ru 0.72 0.75 0.19", "Ru -1.90 1.03 0.13"], "nearest_slab_atoms_ang": ["N 1.56 1.13 -1.52", "W -0.74 -0.58 -1.37", "W -3.13 2.53 -1.48", "W 2.89 -0.42 -1.60", "W -0.23 -3.56 -1.54", "W 2.75 -3.45 -1.50", "W -0.27 2.45 -1.51", "W -3.40 -0.44 -1.53", "W 1.28 -2.02 -3.22", "N -4.86 1.09 -1.32", "N -1.97 -2.16 -1.27", "N 4.36 -2.06 -1.28", "W 2.89 2.69 -1.52", "N -1.74 4.09 -1.29"]}, "reacted": {"shape": "a line", "distances_between_neighbours_ang": [2.63, 2.63], "each_atom's_nearest_in_the_slab_ang": ["N 1.96", "N 1.96", "W 2.54, W 2.54, W 2.54, W 2.58, W 2.58"], "heights_over_the_clean_slab's_highest_atom_but_H_ang": [0.85, 0.85, 0.64], "slab_bonds_parted": {"N–W": 6}, "largest_move_of_a_slab_atom_but_H_ang": 1.85, "bader_charge_e": -1.21, "atoms'_Hirshfeld_moments_muB": [0.0, 0.0, 0.0], "moment_of_the_cell_muB": 0.0, "work_function_eV": 4.36, "distance_to_its_periodic_image_ang": 6.9, "atoms_from_its_middle_ang": ["Ru 0.01 -2.62 0.07", "Ru -0.01 2.62 0.07", "Ru 0.00 0.00 -0.14"], "nearest_slab_atoms_ang": ["N 0.02 -4.57 0.24", "N -0.02 4.57 0.24", "W 1.79 1.52 -1.11", "W -1.79 -1.52 -1.11", "W 1.93 -1.50 -0.99", "W -1.93 1.50 -0.99", "W 0.00 0.00 -2.68", "W 1.47 -4.62 -1.07", "W -1.47 4.62 -1.07", "W 1.51 4.65 -0.98", "W -1.51 -4.65 -0.98", "W 0.04 2.98 -2.81", "W -0.04 -2.98 -2.81", "N -3.31 -0.02 -0.74", "N 3.31 0.02 -0.74"]}}, "lone_adatom": {"binding_against_the_free_atom_eV": {"PBEsol": 6.62, "r²SCAN+rVV10": 5.63, "RPBE": 5.11}, "in_PBEsol": {"each_atom's_nearest_in_the_slab_ang": ["W 2.55, W 2.55, W 2.64, W 2.65"], "heights_over_the_clean_slab's_highest_atom_but_H_ang": [1.35], "largest_move_of_a_slab_atom_but_H_ang": 0.13, "bader_charge_e": -0.54, "atoms'_Hirshfeld_moments_muB": [0.0], "moment_of_the_cell_muB": 0.0, "work_function_eV": 3.89}}, "free_atom's_unpaired_electrons": {"PBEsol": 4.0, "r²SCAN+rVV10": 4.0, "RPBE": 4.0}, "bulk_metal_cohesive_energy_eV": {"PBEsol": 7.77, "r²SCAN+rVV10": 6.67, "RPBE": 5.98}, "clean_slab_in_PBEsol": {"work_function_eV": 4.0}, "other_runs": "Those of the lone adatom, the clean slab and the other references are in this pair's record of two atoms, and each smaller cluster's in its own.", "notes_on_the_results": {"doubts": ["With 1, 2 and 3 Ru a reacted structure lies lower in PBEsol, so the intact ones that the energies use are only metastable.", "The clean slab is magnetic in r²SCAN+rVV10, which may be an artefact, and the energies there include whatever of that magnetism the metal quenches."]}, "run_times": ["relaxations with a learned potential, and not DFT, 3 runs (99 atoms): 1 to 22 s each on one shared H100.", "search for a cluster's structures on the learned potential PET-MAD-S v1.6.0 (99 atoms): 894 s on 8 vCPUs (AMD EPYC).", "search for a cluster's structures on the learned potential PET-OMat-S v1.0.0 (99 atoms): 555 s on 8 vCPUs (AMD EPYC).", "PBEsol points of a first look at a cluster, in the DFT code, 6 runs (99 atoms): 132 to 260 s each on 16 vCPUs (AMD EPYC, Intel Xeon).", "PBEsol points of a first look at a cluster (first steps chosen on PET-MAD-S v1.6.0, corrected to them), in the DFT code, 7 runs (99 atoms): 131 to 244 s each on 16 vCPUs (AMD EPYC).", "PBEsol points of a first look at a cluster (first steps chosen on PET-OMat-S v1.0.0, corrected to them), in the DFT code, 3 runs (99 atoms): 236 to 327 s each on 16 vCPUs (AMD EPYC).", "PBEsol points that relax a cluster, in the DFT code (99 atoms): 82 s on 8 vCPUs (AMD EPYC).", "PBEsol points that relax a cluster (first steps chosen on PET-OMat-S v1.0.0, corrected to them), in the DFT code, 3 runs (99 atoms): 189 to 305 s each on 8 vCPUs (AMD EPYC).", "PBEsol points that relax a cluster (first steps chosen on PET-MAD-S v1.6.0, corrected to them), in the DFT code, 2 runs (99 atoms): 700 to 1,172 s each on 16 vCPUs (AMD EPYC).", "PBEsol points that relax a cluster (first steps chosen on PET-MAD-S v1.6.0, corrected to them), in the DFT code (99 atoms): 151 s on 8 vCPUs (AMD EPYC).", "PBEsol points that relax a cluster, with the search for lower states, in the DFT code (99 atoms): 450 s on 32 vCPUs (AMD EPYC).", "PBEsol points that relax a cluster, with the search for lower states (first steps chosen on PET-OMat-S v1.0.0, corrected to them), in the DFT code (99 atoms): 402 s on 32 vCPUs (AMD EPYC).", "r²SCAN+rVV10 points that relax a cluster, with the search for lower states, in the DFT code (99 atoms): 3,577 s on 32 vCPUs (Intel Xeon).", "RPBE points that relax a cluster, with the search for lower states, in the DFT code (99 atoms): 521 s on 32 vCPUs (AMD EPYC).", "PBEsol single points of a cluster lifted off its slab, with the search for lower states, in the DFT code (3 atoms): 166 s on 8 vCPUs (AMD EPYC)."]}